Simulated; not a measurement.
{"series": "The Σ3 (110) twist boundary in fluorite crystals", "what_changes": "the crystal", "about": "These values are gathered from the members' own records, and the series may have further members that aren't given here. A pair of members is compared in the methods that have both. The methods disagree on it if two put it in opposite orders, each by more than any stated margin, and it's otherwise too close to tell if one is within that margin. Signs are counted likewise. A percentage is null where the mean size is within the margin. Agreement between methods doesn't show that they're right.", "quantities": [{"quantity": "the boundary's energy, in J/m²", "methods_and_checks": ["DFT at 0 K in the DFT code, on the lowest form that a search with potentials found, but for any that was set aside. r²SCAN relaxed it, and PBEsol and RPBE are single points, scaled to their own bulk volumes. The boundary has the crystal's own composition. The parted faces keep the boundary's repeat, with no larger reconstruction, and may keep part of the boundary. A larger repeat or a further search may find a weaker cut. Our energies of conducting compounds' boundaries have no lab check, as we found no usable measurement."], "members": [{"member": "CoSi2", "note": "So one of another composition may be lower.", "r²SCAN": 0.712, "PBEsol": 0.671, "RPBE": 0.577}, {"member": "NiSi2", "r²SCAN": 0.584, "PBEsol": 0.552, "RPBE": 0.479}], "agreement": {"margin": 0.02, "all methods": {"on_each_member's_sign": {"agree": 2, "disagree": 0}, "on_each_pair's_order": {"agree": 1, "disagree": 0}}, "PBEsol against r²SCAN": {"on_each_member's_sign": {"agree": 2, "disagree": 0}, "on_each_pair's_order": {"agree": 1, "disagree": 0}, "mean_difference": -0.0365, "mean_absolute_difference_as_percent_of_the_mean_size": 5.6, "mean_absolute_difference_in_changes_between_members_as_percent_of_their_mean_size": 7.0}, "RPBE against r²SCAN": {"on_each_member's_sign": {"agree": 2, "disagree": 0}, "on_each_pair's_order": {"agree": 1, "disagree": 0}, "mean_difference": -0.12, "mean_absolute_difference_as_percent_of_the_mean_size": 18.5, "mean_absolute_difference_in_changes_between_members_as_percent_of_their_mean_size": 23.4}}}, {"quantity": "the work of separation, in J/m²", "methods_and_checks": ["DFT at 0 K in the DFT code, on the lowest form that a search with potentials found, but for any that was set aside. r²SCAN relaxed it, and PBEsol and RPBE are single points, scaled to their own bulk volumes. The boundary has the crystal's own composition. The parted faces keep the boundary's repeat, with no larger reconstruction, and may keep part of the boundary. A larger repeat or a further search may find a weaker cut. Our energies of conducting compounds' boundaries have no lab check, as we found no usable measurement."], "members": [{"member": "CoSi2", "note": "So one of another composition may be lower.", "r²SCAN": 3.14, "PBEsol": 3.28, "RPBE": 2.46}, {"member": "NiSi2", "r²SCAN": 1.87, "PBEsol": 2.12, "RPBE": 1.43}], "agreement": {"margin": 0.04, "all methods": {"on_each_member's_sign": {"agree": 2, "disagree": 0}, "on_each_pair's_order": {"agree": 1, "disagree": 0}}, "PBEsol against r²SCAN": {"on_each_member's_sign": {"agree": 2, "disagree": 0}, "on_each_pair's_order": {"agree": 1, "disagree": 0}, "mean_difference": 0.195, "mean_absolute_difference_as_percent_of_the_mean_size": 7.8, "mean_absolute_difference_in_changes_between_members_as_percent_of_their_mean_size": 8.7}, "RPBE against r²SCAN": {"on_each_member's_sign": {"agree": 2, "disagree": 0}, "on_each_pair's_order": {"agree": 1, "disagree": 0}, "mean_difference": -0.56, "mean_absolute_difference_as_percent_of_the_mean_size": 22.4, "mean_absolute_difference_in_changes_between_members_as_percent_of_their_mean_size": 18.9}}}, {"quantity": "the excess volume, in Å³/Å²", "methods_and_checks": ["DFT at 0 K in the DFT code, on the lowest form that a search with potentials found, but for any that was set aside. r²SCAN relaxed it, and PBEsol and RPBE are single points, scaled to their own bulk volumes. The boundary has the crystal's own composition. The parted faces keep the boundary's repeat, with no larger reconstruction, and may keep part of the boundary. A larger repeat or a further search may find a weaker cut. Our energies of conducting compounds' boundaries have no lab check, as we found no usable measurement."], "members": [{"member": "CoSi2", "note": "So one of another composition may be lower.", "r²SCAN": 0.1}, {"member": "NiSi2", "r²SCAN": 0.09}]}]}